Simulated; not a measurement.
{"material": "P6/mmm LaGa₂(10-12) on Pnnm RuAs₂(101)", "family": "metals on semiconductors and insulators", "design": {"substrate": "RuAs2", "film": "LaGa2", "fit": 1}, "method": "One abrupt interface between two stoichiometric slabs in vacuum, at 0 K, with the film strained to the substrate. Indices are on the axes of each space group's standard setting. Each crystal was relaxed beforehand in r²SCAN+rVV10 in VASP. The learned potential PET-MAD ranked its faces and endings, and with D3 chose the arrangement, and but for magnetic metals and some other magnets set the film's thinning and inner displacements and each slab's far face, which DFT holds as they are. r²SCAN+rVV10 in our DFT code (PAW, 480 eV, dipole correction) relaxed up to 6 Å on each side of the interface, and the same atoms of each slab alone, for up to three pairs of endings. The values are those of the pair with the highest work of separation less the cost of its two cuts, which is the potential's less what the bare slabs gain in DFT. Band edges are those of the unstrained bulk crystals in HSE06, plus any spin–orbit shift from r²SCAN in VASP, lined up by the atoms' potentials in each slab's middle, and followed to the interface along any field there.", "check_against_measurements": {"summary": "The barriers were compared with published measurements on 249 pairs, whatever face was measured and with a pair's two barriers related by its measured gap, and were 0.45 eV off for electrons and 0.53 for holes (root mean square), with the largest misses on wide gaps. Their differences between two substrates under one metal beat predicting none, though for electrons only narrowly without the gaps of over 5 eV, but those between two metals on one substrate didn't: they were 0.44 eV off against 0.38, though 70% of those measured at 0.2 eV or more had the right sign. The works were compared with those of 62 pairs, mostly from liquid drops on ceramics or glass and then raised by 28% (the median by which the solid metals' calculated surface energies exceed their liquids' measured surface tensions), and were 0.76 J/m² too high on average, most of all on nitrides, SiC and diamond, and their differences were worse than predicting none (1.04 against 0.54 J/m²). The dipole is unchecked. Where two metals' barriers were calculated to differ by 0.65 eV or more, the measured difference was typically a third of that, so a ranking of metals is the calculation's, and may not hold in real contacts. The 25 electron barriers that were calculated at 0.6 eV or less, with 1.5 eV or more for holes, were 0.5 eV too low on average. About a fifth of the library was added after this comparison: most of its magnets, ordered alloys and semimetals, every crystal of over 24 atoms, and those with Pr, Nd or a noble gas. Eleven electron barriers with those metals, seven of them Cr's, were then 0.77 eV off, or 0.43 without Cr on BN, which was 2.2 eV too low. Three more were stopped unfinished.", "properties": {"electron barrier": {"bar": "missed, with an error in a change of substrate of 0.63 eV, against a bar of 0.40 and 1.31 for predicting no change", "least_change_taken_as_resolved": "0.65 eV"}, "hole barrier": {"bar": "missed, with an error in a change of substrate of 0.80 eV, against a bar of 0.40 and 1.71 for predicting no change", "least_change_taken_as_resolved": "0.8 eV"}}, "failed": {"a barrier's change between two metals on one substrate": "an error of 0.44 eV, against a bar of 0.40 and 0.38 for predicting no change", "work of separation": "an error in a change of 1.04 J/m², against a bar of 0.45 and 0.54 for predicting no change"}}, "known_limit": "Against measurements of liquid metals on crystals with a gap, this method's works of separation did worse than predicting no change. They are those of ideal, clean faces, and can be many times the measured ones, above all on diamond, SiC and nitrides.", "warnings": ["Nothing tests how far the two crystals would react in time, or whether this interface could be grown. Other faces, endings or oxygen contents can give very different values."], "caution": "Some of these results are doubtful; see the notes after them.", "substrate": {"formula": "RuAs2", "space_group": "Pnnm", "lattice_lengths_A": [5.427, 6.193, 2.992], "face": "(101)", "cells_in_the_ending": 1, "outer_planes_before_relaxing": "As₂, Ru₂ at 0.4 Å, As₂ at 0.9 Å, As₂ at 2.6 Å", "on_the_relaxed_bare_face": "each element's outermost atom lies at a depth of 0.0 Å for As and 0.4 Å for Ru", "hse06_gap_eV": 1.0, "r2scan_rvv10_gap_without_spin_orbit_coupling_eV": 0.62, "spin_orbit_coupling_included": true, "bare_ionisation_energy_eV": 5.3, "bare_electron_affinity_eV": 4.31}, "film": {"formula": "LaGa2", "space_group": "P6/mmm", "lattice_lengths_A": [4.283, 4.283, 4.457], "face": "(10-12)", "cells_in_the_ending": 1, "outer_planes_before_relaxing": "La, Ga at 0.6 Å, Ga at 1.3 Å, La at 1.9 Å", "on_the_relaxed_bare_face": "each element's outermost atom lies at a depth of 0.0 Å for La and 0.6 Å for Ga", "note": "The lattice lengths are the unstrained crystal's, and the bare levels the strained film's.", "bare_work_function_eV": 2.62}, "fit": "2 cells of LaGa₂(10-12) on 2 of RuAs₂(101), with [1-210] along [1-1-1], in 76.8 Å² and 150 atoms; the film is strained by +2.3% and +1.2% in the plane and −1.3% along its normal", "values": {"electron_barrier_eV": 0.24, "hole_barrier_eV": 0.75, "work_of_separation_J_per_m2": 2.47, "shortest_distance_across_A": 2.48, "interface_dipole_eV": -1.93}, "standard_errors": {}, "definitions": {"electron_barrier_eV": "The substrate's conduction edge less the Fermi level.", "hole_barrier_eV": "The Fermi level less the substrate's valence edge.", "work_of_separation_J_per_m2": "The energy to part the interface into two relaxed slabs, with the film still strained.", "shortest_distance_across_A": "The shortest distance between an atom of the substrate and one of the film.", "interface_dipole_eV": "How far joining raises the film's levels against the substrate's, from where a common vacuum level puts them."}, "search": ["the learned potential PET-MAD, with D3's dispersion, relaxed 32 placings of 2 pairs of endings, and has a work of separation of 2.42 J/m² for this one", "RuAs₂ ends, before relaxing and in one cell of its face, in As₂, Ru₂ at 0.4 Å, As₂ at 0.9 Å, As₂ at 2.6 Å", "LaGa₂ ends, before relaxing and in one cell of its face, in La, Ga at 0.6 Å, Ga at 1.3 Å, La at 1.9 Å"], "other_endings": ["in the same DFT with LaGa₂ ending in Ga, Ga at 0.6 Å, La at 1.3 Å, Ga at 1.9 Å, which ranks 0.21 J/m² behind: electron barrier 0.50 eV, hole barrier 0.50 eV, dipole −0.86 eV and work of separation 2.29 J/m², with a bare work function of 3.95 eV for LaGa₂ and Ga–As nearest across (its joined cell's furthest atom, of Ga, moved 0.90 Å; less sure, for a field in a slab and states deep in a bare slab's gap)"], "bonding": "shortest distance across 2.48 Å (La–Ru, the film's atom first); contacts within 1.17 times their covalent radii and 0.7 Å of both atoms' shortest: La–Ru 2.6 per nm² at 2.48–2.50 Å, Ga–As 3.9 per nm² at 2.56–2.69 Å, Ga–Ru 2.6 per nm² at 2.69–2.71 Å, La–As 6.5 per nm² at 2.89–3.24 Å", "structure": {"cell_A": [[6.193, 6.197, 0.0], [-6.193, 6.197, 0.0], [0.0, 0.0, 48.0]], "symbols": "As As Ru Ru As As As As Ru Ru As As As As Ru Ru As As As As Ru Ru As As As As Ru Ru As As As As Ru Ru As As As As Ru Ru As As As As Ru Ru As As As As Ru Ru As As As As Ru Ru As As As As Ru Ru As As As As Ru Ru As As As As Ru Ru As As As As Ru Ru As As As As Ru Ru As As As As Ru Ru As As As As Ru Ru As As As As Ru Ru As As Ga Ga La Ga Ga La Ga Ga La Ga Ga La Ga Ga La Ga Ga La Ga Ga La Ga Ga La Ga Ga La Ga Ga La Ga Ga La Ga Ga La Ga Ga La Ga Ga La", "substrate_atoms": 108, "positions_from_the_learned_potential_A": [[2.25, 4.58, 6.53], [0.85, 1.48, 6.54], [0.07, 5.45, 7.0], [-3.16, 8.54, 7.01], [3.94, 6.29, 7.12], [-0.84, 9.39, 7.12], [2.27, 3.12, 9.1], [-5.36, 6.22, 9.1], [-0.01, 3.92, 9.53], [-3.08, 7.02, 9.52], [3.94, 4.77, 9.93], [-0.84, 7.86, 9.93], [-3.92, 7.85, 11.68], [0.83, 4.76, 11.68], [0.0, 2.47, 12.12], [3.1, 5.57, 12.12], [-2.27, 9.48, 12.57], [-0.83, 6.38, 12.57], [-3.92, 6.41, 14.3], [0.83, 3.31, 14.3], [0.0, 1.02, 14.74], [3.1, 4.12, 14.74], [-2.27, 8.03, 15.19], [-0.83, 11.13, 15.19], [2.27, 4.97, 16.92], [0.83, 1.87, 16.92], [-0.0, 5.78, 17.36], [-3.1, 8.88, 17.36], [-2.27, 6.59, 17.81], [-0.83, 9.69, 17.81], [2.27, 3.52, 19.54], [-5.37, 6.62, 19.54], [0.0, 4.33, 19.98], [-3.1, 7.43, 19.98], [3.92, 5.14, 20.43], [-0.83, 8.24, 20.43], [-3.92, 8.28, 22.16], [0.83, 5.18, 22.16], [-0.0, 2.89, 22.6], [3.1, 5.99, 22.6], [-2.27, 9.9, 23.05], [-0.83, 6.8, 23.05], [-3.94, 6.82, 24.75], [0.8, 3.76, 24.76], [-0.0, 1.47, 25.18], [3.08, 4.57, 25.17], [-2.25, 8.44, 25.56], [5.34, 5.35, 25.55], [2.21, 5.38, 27.32], [0.86, 2.25, 27.32], [-0.02, 12.34, 27.61], [-3.07, 9.26, 27.61], [-2.38, 7.03, 28.37], [-0.77, 10.09, 28.29], [-3.95, 4.58, 6.53], [0.85, 7.68, 6.54], [0.07, 11.64, 7.0], [3.03, 8.54, 7.01], [-2.25, 6.29, 7.12], [-0.84, 3.19, 7.12], [2.27, 9.32, 9.1], [0.83, 6.22, 9.1], [-0.01, 10.12, 9.53], [3.11, 7.02, 9.52], [-2.25, 4.77, 9.93], [-0.84, 1.67, 9.93], [2.27, 7.85, 11.68], [0.83, 10.95, 11.68], [0.0, 8.66, 12.12], [-3.1, 5.57, 12.12], [-2.27, 3.28, 12.57], [5.37, 6.38, 12.57], [2.27, 6.41, 14.3], [0.83, 9.51, 14.3], [-0.0, 7.22, 14.74], [-3.1, 4.12, 14.74], [3.92, 8.03, 15.19], [-0.83, 4.93, 15.19], [-3.92, 4.97, 16.92], [0.83, 8.07, 16.92], [-0.0, 11.97, 17.36], [3.1, 8.88, 17.36], [3.92, 6.59, 17.81], [-0.83, 3.49, 17.81], [2.27, 9.72, 19.54], [0.83, 6.62, 19.54], [0.0, 10.53, 19.98], [3.1, 7.43, 19.98], [-2.27, 5.14, 20.43], [-0.83, 2.04, 20.43], [2.27, 8.28, 22.16], [0.83, 11.37, 22.16], [-0.0, 9.09, 22.6], [-3.1, 5.99, 22.6], [-2.27, 3.7, 23.05], [5.37, 6.8, 23.05], [2.28, 6.87, 24.77], [0.85, 9.91, 24.78], [0.01, 7.64, 25.26], [-3.09, 4.55, 25.27], [-2.26, 2.28, 25.75], [-0.83, 5.37, 25.79], [-3.95, 5.29, 27.48], [0.87, 8.39, 27.54], [-0.02, 6.17, 27.96], [-3.06, 3.06, 27.93], [3.82, 6.9, 28.37], [-0.68, 3.76, 28.48], [1.23, 2.37, 41.47], [-2.57, 9.28, 40.94], [-1.65, 2.16, 40.8], [-3.97, 4.48, 39.95], [-1.6, 5.21, 39.41], [-3.79, 7.4, 38.81], [0.1, 3.52, 38.54], [2.33, 4.38, 37.67], [-3.04, 3.55, 37.0], [-5.39, 5.91, 36.42], [-3.09, 6.71, 35.79], [0.77, 2.85, 35.16], [-1.51, 5.1, 34.65], [0.68, 6.04, 33.76], [-4.62, 5.11, 33.21], [-0.76, 1.26, 32.91], [1.61, 2.07, 32.25], [-0.8, 4.36, 31.42], [-3.02, 6.66, 30.91], [-0.57, 7.25, 30.33], [2.73, 3.92, 29.94], [4.33, 5.47, 41.47], [-5.66, 6.18, 40.94], [1.45, 5.26, 40.8], [-0.87, 7.58, 39.95], [1.5, 8.31, 39.41], [-0.69, 10.5, 38.81], [3.19, 6.61, 38.54], [-0.77, 1.28, 37.67], [0.06, 6.65, 37.0], [-2.3, 9.01, 36.42], [0.01, 9.81, 35.79], [3.86, 5.95, 35.16], [1.59, 8.21, 34.62], [-2.44, 2.9, 33.72], [-1.51, 8.26, 33.26], [2.35, 4.4, 32.96], [4.63, 5.16, 32.19], [2.36, 7.53, 31.11], [-0.12, 9.79, 30.76], [-3.82, 4.24, 30.14], [0.1, 0.66, 30.01]], "relaxed_positions_A": [[2.25, 4.58, 6.53], [0.85, 1.48, 6.54], [0.07, 5.45, 7.0], [-3.16, 8.54, 7.01], [3.94, 6.29, 7.12], [-0.84, 9.39, 7.12], [2.27, 3.12, 9.1], [-5.36, 6.22, 9.1], [-0.01, 3.92, 9.53], [-3.08, 7.02, 9.52], [3.94, 4.77, 9.93], [-0.84, 7.86, 9.93], [-3.92, 7.85, 11.68], [0.83, 4.76, 11.68], [0.0, 2.47, 12.12], [3.1, 5.57, 12.12], [-2.27, 9.48, 12.57], [-0.83, 6.38, 12.57], [-3.92, 6.41, 14.3], [0.83, 3.31, 14.3], [0.0, 1.02, 14.74], [3.1, 4.12, 14.74], [-2.27, 8.03, 15.19], [-0.83, 11.13, 15.19], [2.27, 4.97, 16.92], [0.83, 1.87, 16.92], [0.0, 5.78, 17.36], [-3.1, 8.88, 17.36], [-2.27, 6.59, 17.81], [-0.83, 9.69, 17.81], [2.27, 3.52, 19.54], [-5.37, 6.62, 19.54], [0.0, 4.33, 19.98], [-3.1, 7.43, 19.98], [3.92, 5.14, 20.43], [-0.83, 8.24, 20.43], [-3.92, 8.28, 22.16], [0.83, 5.18, 22.16], [0.0, 2.89, 22.6], [3.1, 5.99, 22.6], [-2.27, 9.9, 23.05], [-0.83, 6.8, 23.05], [-3.93, 6.81, 24.76], [0.79, 3.76, 24.75], [-0.01, 1.46, 25.19], [3.07, 4.56, 25.18], [-2.25, 8.44, 25.56], [5.34, 5.35, 25.55], [2.18, 5.38, 27.29], [0.87, 2.26, 27.29], [-0.01, 12.34, 27.63], [-3.07, 9.27, 27.64], [-2.37, 7.02, 28.38], [-0.74, 10.08, 28.32], [-3.95, 4.58, 6.53], [0.85, 7.68, 6.54], [0.07, 11.64, 7.0], [3.03, 8.54, 7.01], [-2.25, 6.29, 7.12], [-0.84, 3.19, 7.12], [2.27, 9.32, 9.1], [0.83, 6.22, 9.1], [-0.01, 10.12, 9.53], [3.11, 7.02, 9.52], [-2.25, 4.77, 9.93], [-0.84, 1.67, 9.93], [2.27, 7.85, 11.68], [0.83, 10.95, 11.68], [0.0, 8.66, 12.12], [-3.1, 5.57, 12.12], [-2.27, 3.28, 12.57], [5.37, 6.38, 12.57], [2.27, 6.41, 14.3], [0.83, 9.51, 14.3], [0.0, 7.22, 14.74], [-3.1, 4.12, 14.74], [3.92, 8.03, 15.19], [-0.83, 4.93, 15.19], [-3.92, 4.97, 16.92], [0.83, 8.07, 16.92], [0.0, 11.97, 17.36], [3.1, 8.88, 17.36], [3.92, 6.59, 17.81], [-0.83, 3.49, 17.81], [2.27, 9.72, 19.54], [0.83, 6.62, 19.54], [0.0, 10.53, 19.98], [3.1, 7.43, 19.98], [-2.27, 5.14, 20.43], [-0.83, 2.04, 20.43], [2.27, 8.28, 22.16], [0.83, 11.37, 22.16], [0.0, 9.09, 22.6], [-3.1, 5.99, 22.6], [-2.27, 3.7, 23.05], [5.37, 6.8, 23.05], [2.28, 6.87, 24.76], [0.85, 9.91, 24.79], [0.02, 7.66, 25.25], [-3.08, 4.56, 25.26], [-2.26, 2.28, 25.75], [-0.83, 5.38, 25.77], [-3.92, 5.28, 27.49], [0.89, 8.41, 27.56], [-0.01, 6.18, 27.94], [-3.04, 3.07, 27.95], [3.76, 6.87, 28.36], [-0.67, 3.78, 28.5], [1.32, 2.3, 41.62], [-2.48, 9.2, 41.09], [-1.56, 2.09, 40.95], [-3.88, 4.41, 40.09], [-1.51, 5.13, 39.55], [-3.7, 7.33, 38.96], [0.18, 3.44, 38.69], [2.42, 4.31, 37.81], [-2.95, 3.48, 37.14], [-5.31, 5.84, 36.56], [-3.0, 6.63, 35.94], [0.85, 2.77, 35.31], [-1.47, 5.1, 34.69], [0.76, 5.99, 33.88], [-4.61, 5.12, 33.29], [-0.77, 1.29, 32.86], [1.65, 2.05, 32.32], [-0.82, 4.36, 31.45], [-3.04, 6.7, 30.92], [-0.56, 7.28, 30.36], [2.7, 3.96, 29.93], [4.42, 5.4, 41.62], [-5.58, 6.1, 41.09], [1.54, 5.19, 40.95], [-0.78, 7.5, 40.09], [1.59, 8.23, 39.55], [-0.61, 10.43, 38.96], [3.28, 6.54, 38.69], [-0.68, 1.21, 37.81], [0.14, 6.58, 37.14], [-2.21, 8.94, 36.56], [0.09, 9.73, 35.94], [3.95, 5.87, 35.31], [1.62, 8.2, 34.66], [-2.35, 2.85, 33.94], [-1.5, 8.24, 33.34], [2.36, 4.4, 32.94], [4.7, 5.12, 32.31], [2.41, 7.54, 31.23], [-0.11, 9.83, 30.79], [-3.83, 4.26, 30.22], [-0.03, 0.78, 29.97]], "largest_force_eV_per_A": 0.008}, "notes_on_the_results": {"warnings": ["The slab of RuAs₂ carries a field, by which its levels are put 0.33 eV lower at the interface than in its middle. The values are less sure for that.", "Alone, the slab of RuAs₂ has states deep in its gap, as a face that isn't fully reconstructed does. Its bare levels, the dipole and the work may therefore be far from a real surface's, and so may the line-up where the crystals hardly bond."]}, "run_times": ["structure search with the learned potential PET-MAD and D3 (150 atoms): 299 s on 16 vCPUs (AMD EPYC).", "r²SCAN+rVV10 potentials and edges of a bulk crystal in our DFT code (6 atoms): 9 s on 16 vCPUs (AMD EPYC).", "HSE06 band edges of a bulk crystal in our DFT code (6 atoms): 8 s on 16 vCPUs (AMD EPYC).", "r²SCAN+rVV10 relaxation of a slab in our DFT code, 5 runs (42 to 150 atoms): 63 to 702 s each on 16 vCPUs (AMD EPYC).", "r²SCAN+rVV10 single point of a slab in our DFT code, 5 runs (42 to 150 atoms): 37 to 562 s each on 16 vCPUs (AMD EPYC)."]}